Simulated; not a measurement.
{"formula": "Sr2SnTe2S2", "space_group": "P2_1/m", "property": "phonon spectrum", "method": {"name": "harmonic phonons by finite displacements in r²SCAN+rVV10", "program": "Our DFT code for the forces and phonopy 4.13 for the interpolation, with our own scripts for the force constants and sums", "known_error": "In our tests of r²SCAN, 11 of 136 crystals with a measured structure had an imaginary mode, and in 7 crystals whose lowest mode was at 20i to 73i cm⁻¹, VASP's lay within 9 cm⁻¹ of it."}, "notes": ["The force constants are from frozen waves at 8 distinct wavevectors, on a superlattice that is at least 13 Å across.", "The LO–TO splitting is from Born charges and ε∞ found by perturbation theory in our DFT code with r²SCAN.", "The optical frequencies at Γ are without the shift of the longitudinal modes.", "The zone's boundary is listed only where a wave doubles the cell.", "The dispersion's lines are in the reciprocal axes of the conventional cell, and run from Γ up to the wave that doubles the primitive cell. A point with * is interpolated, which is least sure for the lowest branches, and can make a real mode imaginary. At ζ = 0 the longitudinal modes have their shift for that direction.", "A negative frequency is an imaginary one.", "Wavevectors q are in the reciprocal axes of the conventional cell.", "The values leave out spin–orbit coupling.", "The remaining notes are on the crystal's structure and ground state.", "Without spin–orbit coupling, a narrow gap in r²SCAN+rVV10 of a compound of Sb, Te, Hg or Tl can be too wide as well as too narrow."], "caution": "Some of these results are doubtful; see the notes after them.", "values": {"has_imaginary_modes": true, "most_imaginary_frequency_cm-1": -20, "most_imaginary_at": "Γ", "highest_frequency_cm-1": 361, "optical_frequencies_at_gamma_cm-1": [-20, 28, 35, 48, 53, 56, 57, 63, 64, 69, 71, 74, 75, 78, 83, 84, 98, 100, 100, 101, 105, 122, 136, 152, 157, 165, 173, 178, 181, 184, 209, 226, 228, 228, 235, 320, 322, 354, 355], "highest_longitudinal_frequency_at_gamma_cm-1": 360, "frequencies_at_zone_boundary_cm-1": {"q = (1/2, 0, 0)": [-18, -7, 30, 38, 47, 48, 48, 52, 56, 58, 61, 62, 68, 73, 73, 74, 80, 81, 88, 89, 97, 97, 108, 110, 122, 140, 152, 159, 166, 176, 178, 180, 186, 209, 224, 228, 230, 252, 320, 322, 353, 360], "q = (1/2, 0, 1/2)": [-16, 20, 34, 35, 38, 39, 42, 52, 53, 59, 59, 63, 68, 73, 75, 75, 80, 88, 95, 96, 97, 103, 111, 116, 119, 123, 158, 159, 168, 172, 174, 177, 199, 201, 222, 223, 236, 249, 321, 321, 353, 355], "q = (0, 0, 1/2)": [-10, 24, 38, 39, 40, 42, 45, 52, 58, 59, 66, 66, 67, 71, 73, 76, 83, 86, 92, 93, 94, 97, 107, 108, 117, 118, 158, 159, 168, 175, 176, 179, 203, 209, 228, 229, 235, 247, 320, 322, 353, 354], "q = (1/2, 1/2, 0)": [28, 28, 33, 33, 51, 51, 53, 53, 54, 54, 67, 67, 72, 72, 77, 77, 80, 80, 83, 83, 97, 97, 118, 118, 130, 130, 171, 171, 175, 175, 185, 185, 198, 198, 222, 222, 227, 227, 341, 341, 343, 343], "q = (0, 1/2, 1/2)": [28, 28, 31, 31, 47, 47, 51, 51, 57, 57, 67, 67, 75, 75, 79, 79, 85, 85, 88, 88, 100, 100, 110, 110, 119, 119, 175, 175, 178, 178, 188, 188, 194, 194, 219, 219, 229, 229, 340, 340, 345, 345], "q = (0, 1/2, 0)": [29, 29, 34, 34, 43, 43, 46, 46, 56, 56, 68, 68, 71, 71, 77, 77, 83, 83, 88, 88, 101, 101, 107, 107, 128, 128, 170, 170, 174, 174, 187, 187, 198, 198, 220, 220, 227, 227, 340, 340, 348, 348], "q = (1/2, 1/2, 1/2)": [30, 30, 34, 34, 45, 45, 56, 56, 60, 60, 63, 63, 68, 68, 78, 78, 79, 79, 93, 93, 105, 105, 117, 117, 120, 120, 172, 172, 178, 178, 189, 189, 190, 190, 219, 219, 228, 228, 340, 340, 343, 343]}, "dispersion_cm-1": {"(ζ, 0, 0)": {"ζ = 0": [-20, 0, 0, 0, 28, 35, 48, 53, 56, 57, 63, 64, 69, 71, 74, 75, 83, 84, 86, 98, 100, 101, 105, 110, 122, 148, 152, 157, 165, 173, 178, 181, 184, 209, 226, 228, 228, 256, 320, 322, 353, 361], "ζ = 1/4*": [-19, -4, 27, 31, 34, 39, 50, 51, 56, 57, 61, 66, 68, 70, 73, 73, 82, 84, 87, 95, 98, 102, 108, 110, 121, 144, 152, 158, 166, 175, 178, 181, 185, 209, 225, 228, 229, 254, 320, 322, 353, 360], "ζ = 1/2": [-18, -7, 30, 38, 47, 48, 48, 52, 56, 58, 61, 62, 68, 73, 73, 74, 80, 81, 88, 89, 97, 97, 108, 110, 122, 140, 152, 159, 166, 176, 178, 180, 186, 209, 224, 228, 230, 252, 320, 322, 353, 360]}, "(0, ζ, 0)": {"ζ = 0": [0, 0, 0, 28, 29, 42, 48, 53, 56, 57, 63, 64, 70, 71, 74, 75, 78, 83, 88, 98, 100, 100, 101, 105, 122, 136, 153, 157, 173, 178, 181, 184, 185, 209, 226, 228, 228, 235, 322, 338, 353, 355], "ζ = 1/4*": [15, 24, 26, 32, 32, 48, 50, 54, 55, 57, 63, 65, 70, 71, 73, 77, 79, 79, 88, 97, 99, 101, 103, 107, 123, 134, 159, 167, 173, 176, 179, 188, 189, 206, 223, 226, 228, 230, 328, 341, 351, 353], "ζ = 1/2": [29, 29, 34, 34, 43, 43, 46, 46, 56, 56, 68, 68, 71, 71, 77, 77, 83, 83, 88, 88, 101, 101, 107, 107, 128, 128, 170, 170, 174, 174, 187, 187, 198, 198, 220, 220, 227, 227, 340, 340, 348, 348]}, "(0, 0, ζ)": {"ζ = 0": [-20, 0, 0, 0, 28, 35, 48, 53, 57, 57, 63, 64, 69, 71, 74, 75, 79, 83, 84, 98, 100, 100, 105, 106, 122, 139, 152, 157, 165, 173, 178, 181, 197, 209, 228, 228, 234, 246, 320, 322, 353, 355], "ζ = 1/4*": [-16, 20, 22, 27, 38, 39, 48, 51, 57, 58, 64, 66, 69, 69, 74, 76, 79, 86, 88, 93, 98, 102, 102, 107, 120, 131, 155, 158, 166, 175, 178, 179, 200, 209, 228, 229, 235, 247, 320, 322, 353, 354], "ζ = 1/2": [-10, 24, 38, 39, 40, 42, 45, 52, 58, 59, 66, 66, 67, 71, 73, 76, 83, 86, 92, 93, 94, 97, 107, 108, 117, 118, 158, 159, 168, 175, 176, 179, 203, 209, 228, 229, 235, 247, 320, 322, 353, 354]}}, "density_of_states": {"bin_width_cm-1": 20, "percent_of_modes": [1, 8, 13, 16, 10, 9, 4, 1, 10, 6, 3, 8, 1, 0, 0, 0, 4, 5], "percent_imaginary": 0.6}, "mean_frequency_cm-1": null, "zero_point_energy_meV_per_atom": null, "vibrational_entropy_J_per_K_mol_atoms": null, "isochoric_heat_capacity_J_per_K_mol_atoms": null}, "structure": {"cell": {"a": 7.359, "b": 6.994, "c": 8.563, "beta": 106.45}, "sites": [["Sr", "2e", 0.2117, 0.25, 0.0574], ["Sr", "2e", 0.1758, 0.25, 0.5411], ["Sn", "2e", 0.7519, 0.25, 0.1825], ["Te", "2e", 0.5975, 0.25, 0.4313], ["Te", "2e", 0.5726, 0.25, 0.8619], ["S", "4f", 0.012, 0.4976, 0.7614]], "relaxed_in": "r²SCAN+rVV10", "starting_structure": "a guess, made by putting other elements into a known structure and scaling its cell"}, "ground_state": {"method": "r²SCAN+rVV10", "program": "our DFT code", "energy_above_hull_meV_per_atom": 85, "magnetic_order": "none"}, "notes_on_the_results": {"notes": ["There are imaginary modes at 4 of the 8 wavevectors that were calculated. The lowest calculated mode is 20i cm⁻¹ at Γ. It has 58% of its kinetic energy on Te and 29% on Sr, and moves the atoms mostly along b. Te moves furthest. So the crystal would probably distort at 0 K, unless zero-point motion prevents it. Heat can make such a structure stable, which harmonic phonons can't show.", "The sums over the modes don't count as values, since they need every mode to be real. With every imaginary mode, which is 0.6% of all, taken as a real one of the same size, the sums over the zone give a mean frequency of 132 cm⁻¹, a zero-point energy of 24.6 meV per atom, and at 298 K an entropy of 43.1 and a heat capacity of 23.8 J/(K·mol of atoms). The lowest gap in the spectrum runs from 210 to 218 cm⁻¹.", "The remaining notes are on the crystal's structure and ground state.", "The crystal's relaxation moved far from the starting structure."]}, "run_times": {"this_property": ["Our DFT code, r²SCAN+rVV10 single point, 110 runs: from 22 s (14 atoms, 192 k-points) to 4.0 min (28 atoms, 96 k-points) on 16 vCPUs, summing to 2.9 h.", "Our DFT code, r²SCAN DFPT permittivity and Born charges with their ground state (14 atoms, 60 k-points, 252-point k-mesh for the density and further k-points of its own for the field's response): 3.2 min on 16 vCPUs (AMD EPYC).", "phonopy, phonon spectrum and thermal properties from given force constants (14 atoms): 3 s on 4 vCPUs (AMD EPYC).", "phonopy, phonon density of states from given force constants (14 atoms): 2 s on 4 vCPUs (AMD EPYC).", "phonopy, phonon dispersion from given force constants (14 atoms): 2 s on 4 vCPUs (AMD EPYC).", "Together these used 47 vCPU-hours."]}}